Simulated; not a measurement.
{"formula": "Hf2TaRh5", "space_group": "Pbam", "property": "Bader charges", "method": {"name": "r²SCAN, with Bader's analysis of the density", "program": "our DFT code", "known_error": "In our tests on over 100 crystals, our DFT code's and VASP's mean charges of an element differed by 0.01 e in the median, and by about 0.3 e at most, in perchlorates, where our DFT code's match a calculation with all the electrons."}, "notes": ["Sites are numbered by element in the order of the structure's list, and are given only where an element's atoms differ by 0.05 e or more.", "A Bader charge is not an oxidation state: in a salt it's usually smaller, and in an alloy it also counts how the atoms share the space.", "Our own script averages the atoms' charges, and gives any maximum of the density on a bond between two like atoms of a non-metal or metalloid to those atoms.", "Electrons between the atoms, as in an electride, count as an atom's unless the density has a maximum there.", "The values leave out spin–orbit coupling."], "values": {"mean_charges_e": {"Hf": 1.75, "Ta": 1.47, "Rh": -0.99}, "charges_of_unlike_sites_e": {"Rh1": -0.98, "Rh2": -1.1, "Rh3": -0.9}, "mean_basin_volumes_Å3": {"Hf": 12.2, "Ta": 12.8, "Rh": 17.9}}, "structure": {"cell": {"a": 5.542, "b": 10.814, "c": 4.236}, "sites": [["Hf", "4g", 0.1616, 0.3544, 0], ["Ta", "2b", 0, 0, 0.5], ["Rh", "2d", 0, 0.5, 0.5], ["Rh", "4g", 0.1815, 0.1036, 0], ["Rh", "4h", 0.093, 0.7619, 0.5]], "relaxed_in": "r²SCAN", "starting_structure": "a guess, made by putting other elements into another crystal's structure, and relaxing or resizing it with learned potentials"}, "ground_state": {"method": "r²SCAN", "program": "our DFT code", "energy_above_hull_meV_per_atom": 0, "magnetic_order": "none"}, "run_times": {"this_property": ["Our DFT code, r²SCAN single point with Bader charges (16 atoms, 378 k-points): 50 s on 16 vCPUs (Intel Xeon)."]}}